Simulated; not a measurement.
{"material": "Pnma SrCaSi(001) on Pnma SrCO₃(100)", "family": "junctions of semiconductors and insulators", "design": {"substrate": "SrCO3", "film": "SrCaSi", "fit": 1}, "method": "One abrupt interface between two stoichiometric slabs in vacuum, at 0 K, with the film strained to the substrate. Indices are on the axes of each space group's standard setting. Each crystal was relaxed beforehand in r²SCAN+rVV10 in VASP. The learned potential PET-MAD ranked its faces and endings, and with D3 chose the arrangement, and but for magnetic metals and some other magnets set the film's thinning and inner displacements and each slab's far face, which DFT holds as they are. r²SCAN+rVV10 in our DFT code (PAW, 480 eV, dipole correction) relaxed up to 6 Å on each side of the interface, and the same atoms of each slab alone, for up to three pairs of endings. The values are those of the pair with the highest work of separation less the cost of its two cuts, which is the potential's less what the bare slabs gain in DFT. Band edges are those of the unstrained bulk crystals in HSE06, plus any spin–orbit shift from r²SCAN in VASP, lined up by the atoms' potentials in each slab's middle, and followed to the interface along any field there.", "check_against_measurements": {"summary": "The valence offsets were compared with published measurements on 103 pairs, whatever face was measured, and the conduction offsets on 40, many of them derived from measured gaps. They were 0.91 and 0.93 eV off (root mean square). Half of the valence offsets were within 0.38 eV, but 19 missed by over 1 eV, and the worst by 3.9 eV. Sorted afterwards, those with a face that is said to be made neutral by a partly filled plane, or with a warning of a field, did no better than predicting no change, and those with a gap of over 6 eV were about 1.2 eV off. The work and the dipole are unchecked. About a fifth of the library was added after this comparison: most of its magnets, ordered alloys and semimetals, every crystal of over 24 atoms, and those with Pr, Nd or a noble gas.", "properties": {"valence offset": {"bar": "missed, with a mean error in a change of 0.92 eV, against a bar of 0.35 and 1.76 for predicting no change", "least_change_taken_as_resolved": "0.95 eV"}, "conduction offset": {"bar": "missed, with a mean error in a change of 0.70 eV, against a bar of 0.35 and 1.42 for predicting no change", "least_change_taken_as_resolved": "0.95 eV"}}}, "warnings": ["Nothing tests how far the two crystals would react in time, or whether this interface could be grown. Other faces, endings or oxygen contents can give very different values."], "substrate": {"formula": "SrCO3", "space_group": "Pnma", "lattice_lengths_A": [5.914, 5.107, 8.407], "face": "(100)", "cells_in_the_ending": 1, "outer_planes_before_relaxing": "CO₃, Sr₂ at 1.0 Å, CO₃ at 1.9 Å, CO₃ at 3.0 Å", "on_the_relaxed_bare_face": "each element's outermost atom lies at a depth of 0.0 Å for C, 0.0 Å for O and 0.8 Å for Sr", "hse06_gap_eV": 6.4, "r2scan_rvv10_gap_without_spin_orbit_coupling_eV": 5.05, "spin_orbit_coupling_included": true, "bare_ionisation_energy_eV": 7.28, "bare_electron_affinity_eV": 0.88}, "film": {"formula": "SrCaSi", "space_group": "Pnma", "lattice_lengths_A": [8.066, 4.911, 9.105], "face": "(001)", "cells_in_the_ending": 1, "outer_planes_before_relaxing": "Sr, CaSi at 0.8 Å, CaSi at 2.5 Å", "on_the_relaxed_bare_face": "each element's outermost atom lies at a depth of 0.0 Å for Sr, 0.7 Å for Ca and 0.8 Å for Si", "note": "The lattice lengths are the unstrained crystal's, and the bare levels the strained film's.", "hse06_gap_eV": 0.84, "r2scan_rvv10_gap_without_spin_orbit_coupling_eV": 0.67, "spin_orbit_coupling_included": true, "bare_ionisation_energy_eV": 3.0, "bare_electron_affinity_eV": 2.15}, "fit": "1 cell of SrCaSi(001) on 1 of SrCO₃(100), with [010] along [010], in 42.9 Å² and 100 atoms; the film is strained by +4.2% and +4.0% in the plane and −2.8% along its normal", "values": {"valence_offset_eV": 4.5, "conduction_offset_eV": -1.06, "work_of_separation_J_per_m2": 1.16, "shortest_distance_across_A": 2.35, "interface_dipole_eV": 0.22, "alignment": "straddling (type I), with the lower conduction edge in SrCaSi and the higher valence edge in SrCaSi"}, "standard_errors": {}, "definitions": {"valence_offset_eV": "The film's valence edge less the substrate's.", "conduction_offset_eV": "The film's conduction edge less the substrate's.", "work_of_separation_J_per_m2": "The energy to part the interface into two relaxed slabs, with the film still strained.", "shortest_distance_across_A": "The shortest distance between an atom of the substrate and one of the film.", "interface_dipole_eV": "How far joining raises the film's levels against the substrate's, from where a common vacuum level puts them."}, "search": ["the learned potential PET-MAD, with D3's dispersion, relaxed 32 placings, and has a work of separation of 1.40 J/m² for this one", "SrCO₃ ends, before relaxing and in one cell of its face, in CO₃, Sr₂ at 1.0 Å, CO₃ at 1.9 Å, CO₃ at 3.0 Å", "SrCaSi ends, before relaxing and in one cell of its face, in Sr, CaSi at 0.8 Å, CaSi at 2.5 Å"], "other_endings": [], "bonding": "shortest distance across 2.35 Å (Ca–O, the film's atom first); contacts within 1.17 times their covalent radii and 0.7 Å of both atoms' shortest: Ca–O 2.3 per nm² at 2.35 Å, Sr–O 4.7 per nm² at 2.52 Å, Si–Sr 2.3 per nm² at 3.24 Å", "structure": {"cell_A": [[5.107, 0.0, 0.0], [0.0, 8.407, 0.0], [0.0, 0.0, 56.0]], "symbols": "C O O O Sr Sr O O O C C O O O Sr Sr O O O C C O O O Sr Sr O O O C C O O O Sr Sr O O O C C O O O Sr Sr O O O C C O O O Sr Sr O O O C C O O O Sr Sr O O O C Sr Si Ca Ca Si Sr Sr Si Ca Ca Si Sr Sr Si Ca Ca Si Sr Sr Si Ca Ca Si Sr Sr Si Ca Ca Si Sr", "substrate_atoms": 70, "positions_from_the_learned_potential_A": [[1.28, 2.13, 7.08], [0.17, 2.79, 7.12], [2.39, 2.79, 7.15], [1.28, 0.85, 7.08], [1.28, 4.83, 8.1], [3.83, 0.88, 7.92], [3.83, 5.0, 8.88], [4.94, 6.92, 8.8], [2.72, 6.92, 8.79], [3.83, 6.29, 8.85], [1.28, 2.18, 10.02], [0.16, 1.54, 10.0], [2.39, 1.54, 10.01], [1.28, 3.46, 10.12], [1.28, 7.73, 10.84], [3.83, 3.51, 10.99], [3.83, 7.68, 11.78], [4.94, 5.75, 11.85], [2.72, 5.75, 11.85], [3.83, 6.4, 11.85], [1.28, 2.03, 12.93], [0.16, 2.68, 12.93], [2.4, 2.68, 12.93], [1.28, 0.74, 12.99], [1.28, 4.91, 13.84], [3.83, 0.7, 13.92], [3.83, 4.94, 14.78], [4.95, 6.88, 14.84], [2.71, 6.88, 14.84], [3.83, 6.23, 14.84], [1.28, 2.18, 15.89], [0.16, 1.53, 15.89], [2.4, 1.53, 15.89], [1.28, 3.46, 15.95], [1.28, 7.7, 16.8], [3.83, 3.5, 16.88], [3.83, 7.67, 17.73], [4.95, 5.73, 17.79], [2.71, 5.73, 17.79], [3.83, 6.38, 17.79], [1.28, 2.03, 18.84], [0.16, 2.68, 18.85], [2.4, 2.68, 18.85], [1.28, 0.74, 18.91], [1.28, 4.91, 19.76], [3.83, 0.7, 19.84], [3.83, 4.94, 20.69], [4.95, 6.88, 20.75], [2.71, 6.88, 20.75], [3.83, 6.23, 20.75], [1.28, 2.17, 21.87], [0.16, 1.52, 21.88], [2.39, 1.52, 21.88], [1.28, 3.45, 21.93], [1.28, 7.71, 22.65], [3.83, 3.49, 22.72], [3.83, 7.66, 23.67], [4.94, 5.72, 23.68], [2.72, 5.72, 23.68], [3.83, 6.38, 23.69], [1.28, 2.01, 24.9], [0.16, 2.66, 24.84], [2.39, 2.66, 24.84], [1.27, 0.73, 25.06], [1.28, 4.88, 25.47], [3.83, 0.71, 25.73], [3.82, 4.88, 26.76], [4.94, 6.79, 26.53], [2.72, 6.8, 26.52], [3.83, 6.16, 26.62], [3.83, 7.05, 48.92], [1.27, 5.21, 48.18], [1.27, 2.21, 48.25], [3.83, 4.33, 46.8], [3.83, 1.22, 46.73], [1.28, 7.28, 45.88], [1.28, 3.08, 44.63], [3.83, 5.51, 43.96], [3.83, 0.26, 43.76], [1.27, 6.18, 42.38], [1.27, 0.92, 42.18], [3.83, 3.4, 41.49], [3.83, 7.6, 40.23], [1.28, 5.13, 39.54], [1.28, 1.97, 39.33], [3.83, 4.45, 37.95], [3.83, 1.31, 37.75], [1.28, 7.24, 37.06], [1.27, 3.03, 35.8], [3.83, 5.51, 35.11], [3.83, 0.26, 34.9], [1.27, 6.18, 33.53], [1.27, 0.92, 33.33], [3.83, 3.38, 32.6], [3.83, 7.55, 31.39], [1.27, 5.16, 30.64], [1.28, 2.06, 30.44], [3.83, 4.18, 28.97], [3.83, 1.21, 29.07], [1.28, 7.62, 28.37]], "relaxed_positions_A": [[1.28, 2.13, 7.08], [0.17, 2.79, 7.12], [2.39, 2.79, 7.15], [1.28, 0.85, 7.08], [1.28, 4.83, 8.1], [3.83, 0.88, 7.92], [3.83, 5.0, 8.88], [4.94, 6.92, 8.8], [2.72, 6.92, 8.79], [3.83, 6.29, 8.85], [1.28, 2.18, 10.02], [0.16, 1.54, 10.0], [2.39, 1.54, 10.01], [1.28, 3.46, 10.12], [1.28, 7.73, 10.84], [3.83, 3.51, 10.99], [3.83, 7.68, 11.78], [4.94, 5.75, 11.85], [2.72, 5.75, 11.85], [3.83, 6.4, 11.85], [1.28, 2.03, 12.93], [0.16, 2.68, 12.93], [2.4, 2.68, 12.93], [1.28, 0.74, 12.99], [1.28, 4.91, 13.84], [3.83, 0.7, 13.92], [3.83, 4.94, 14.78], [4.95, 6.88, 14.84], [2.71, 6.88, 14.84], [3.83, 6.23, 14.84], [1.28, 2.18, 15.89], [0.16, 1.53, 15.89], [2.4, 1.53, 15.89], [1.28, 3.46, 15.95], [1.28, 7.7, 16.8], [3.83, 3.5, 16.88], [3.83, 7.67, 17.73], [4.95, 5.73, 17.79], [2.71, 5.73, 17.79], [3.83, 6.38, 17.79], [1.28, 2.03, 18.84], [0.16, 2.68, 18.85], [2.4, 2.68, 18.85], [1.28, 0.74, 18.91], [1.28, 4.91, 19.76], [3.83, 0.7, 19.84], [3.83, 4.94, 20.69], [4.95, 6.88, 20.75], [2.71, 6.88, 20.75], [3.83, 6.23, 20.75], [1.28, 2.16, 21.81], [0.16, 1.52, 21.82], [2.39, 1.52, 21.82], [1.28, 3.45, 21.86], [1.28, 7.7, 22.74], [3.83, 3.49, 22.78], [3.83, 7.64, 23.63], [4.94, 5.71, 23.69], [2.72, 5.71, 23.69], [3.83, 6.36, 23.69], [1.28, 2.03, 24.79], [0.16, 2.68, 24.76], [2.39, 2.68, 24.76], [1.28, 0.75, 24.9], [1.28, 4.86, 25.64], [3.83, 0.76, 25.78], [3.83, 4.94, 26.66], [4.94, 6.86, 26.46], [2.72, 6.86, 26.46], [3.83, 6.23, 26.54], [3.83, 7.02, 48.77], [1.28, 5.18, 48.03], [1.27, 2.19, 48.1], [3.83, 4.3, 46.65], [3.83, 1.19, 46.58], [1.28, 7.25, 45.73], [1.28, 3.05, 44.48], [3.83, 5.48, 43.81], [3.83, 0.23, 43.61], [1.28, 6.15, 42.23], [1.28, 0.89, 42.03], [3.83, 3.37, 41.33], [3.83, 7.58, 40.08], [1.28, 5.1, 39.38], [1.28, 1.95, 39.18], [3.83, 4.43, 37.8], [3.83, 1.28, 37.6], [1.28, 7.21, 36.91], [1.28, 3.01, 35.65], [3.83, 5.48, 34.96], [3.83, 0.23, 34.75], [1.28, 6.15, 33.38], [1.28, 0.89, 33.18], [3.83, 3.34, 32.49], [3.83, 7.57, 31.32], [1.28, 5.16, 30.45], [1.28, 2.11, 30.3], [3.83, 4.22, 28.9], [3.83, 1.24, 28.98], [1.28, 7.63, 28.38]], "largest_force_eV_per_A": 0.016}, "run_times": ["structure search with the learned potential PET-MAD and D3 (100 atoms): 370 s on 16 vCPUs (AMD EPYC).", "r²SCAN+rVV10 potentials and edges of a bulk crystal in our DFT code, 2 runs (12 to 20 atoms): 6 to 7 s each on 16 vCPUs (AMD EPYC).", "HSE06 band edges of a bulk crystal in our DFT code, 2 runs (12 to 20 atoms): 9 s each on 16 vCPUs (AMD EPYC).", "r²SCAN+rVV10 relaxation of a slab in our DFT code, 3 runs (30 to 100 atoms): 47 to 696 s each on 16 vCPUs (AMD EPYC, Intel Xeon).", "r²SCAN+rVV10 single point of a slab in our DFT code, 3 runs (30 to 100 atoms): 28 to 206 s each on 16 vCPUs (AMD EPYC, Intel Xeon)."]}